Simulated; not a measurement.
{"formula": "K8P2S", "space_group": "Immm", "property": "band gap", "method": {"name": "HSE06, without phonons or spin–orbit coupling, but for the values that name the coupling", "program": "dft", "known_error": "In our tests on 150 semiconductors to which it gave 1 to 4 eV, HSE06 missed the measured gap by 0.3 eV on average, and was up to about 1 eV too narrow in ionic ones."}, "notes": ["HSE06's band edges were sought on its k-mesh, at points where the ground state's bands lie at or near their edges, and where its own levels pointed to a narrower gap. So a place that symmetry doesn't fix is usually taken from those bands, and is only rough.", "Coordinates of k are in the reciprocal axes of the conventional cell."], "structure": {"cell": {"a": 5.459, "b": 7.61, "c": 16.566}, "sites": [["K", "4g", 0, 0.2705, 0], ["K", "4i", 0, 0, 0.1913], ["K", "8l", 0, 0.239, 0.3523], ["P", "4j", 0.5, 0, 0.3219], ["S", "2b", 0, 0.5, 0.5]], "relaxed_in": "r²SCAN+rVV10", "starting_structure": "a guess, made by putting other elements into a known structure and scaling its cell"}, "values": {"band_gap_eV": 1.31, "gap_type": "indirect", "valence_top_at": "near k = (0.33, 0, 1)", "conduction_bottom_at": "Γ", "least_direct_gap_eV": 1.37, "least_direct_gap_at": "Γ", "band_gap_with_spin_orbit_eV": 1.31}, "ground_state": {"method": "r²SCAN+rVV10", "program": "dft", "energy_above_hull_meV_per_atom": 21, "band_gap_eV": 1.01, "magnetic_order": "none"}, "notes_on_the_results": {"notes": ["Spin–orbit coupling doesn't change the gap in r²SCAN on this structure, and so is taken not to change HSE06's."]}, "run_times": {"this_property": ["HSE06 single point with band energies (11 atoms, 48 k-points, bands at 2 k-points): 18 s on 16 vCPUs (Intel Xeon).", "r²SCAN single point, 2 runs (11 atoms): 9 s (24 k-points) and 20 s (135 k-points) on 4 vCPUs (Intel Xeon).", "r²SCAN single point with band energies, 2 runs (11 atoms, 24 k-points): 15 s (bands at 24 k-points) and 21 s (bands at 48 k-points) on 4 vCPUs (Intel Xeon).", "r²SCAN+SOC single point with band energies (11 atoms, 24 k-points, with a search for the band edges over many further k-points): 16 s on 16 vCPUs (Intel Xeon).", "Together these used 13 vCPU-minutes.", "Of these, the runs added for a study of the band edges with spin–orbit coupling (methods run: r²SCAN, r²SCAN+SOC) used 8.6 vCPU-minutes.", "A calculation may also rest on runs that weren't added for it."]}}